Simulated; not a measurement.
{"title": "A molecule breaks one of its bonds on a bare surface (the etchant: CCl₄; the surface: bare wurtzite ZnO(10-10))", "sort": "a molecule breaks one of its bonds on a bare surface", "series": [{"series": "A molecule breaks one of its bonds on a bare surface (the surface: bare wurtzite ZnO(10-10))", "what_changes": "the etchant", "here": "CCl₄"}, {"series": "A molecule breaks one of its bonds on a bare surface (the etchant: CCl₄)", "what_changes": "the surface and its site", "here": "bare wurtzite ZnO(10-10)"}], "method": "The structures were to be converged with r²SCAN+rVV10 on a slab, in VASP 6.6.1, after any search for them with a learned potential.", "no_result": "The search hadn't ended after 67 DFT calculations. Nor did the potential find a product that holds together.", "run_times": ["search for the step's paths with the learned potential PET-MAD and D3(BJ) (133 atoms): 4,211 s on 16 vCPUs (AMD EPYC).", "starts for a second search with the learned potential PET-MAD and D3(BJ) (133 atoms): 495 s on 8 vCPUs (AMD EPYC).", "searches for saddles and their ends with a learned potential, and not DFT (133 atoms): 123 s on one shared H100.", "single points on a second search's paths with the learned potential PET-MAD and D3(BJ) (133 atoms): 67 s on 4 vCPUs (AMD EPYC).", "r²SCAN+rVV10 relaxation in VASP, with the learned potential PET-MAD choosing the steps, 3 runs (128 to 133 atoms): 1,304 to 3,128 s each on 32 vCPUs (AMD EPYC, Intel Xeon).", "r²SCAN+rVV10 single point in VASP, after a rough start in RPBE, 3 runs (128 to 133 atoms): 759 to 980 s each on 32 vCPUs (AMD EPYC, Intel Xeon).", "r²SCAN+rVV10 relaxation of a molecule in VASP, with the learned potential PET-MAD choosing the steps (5 atoms): 135 s on 8 vCPUs (AMD EPYC).", "r²SCAN+rVV10 single point of a molecule in VASP, after a rough start in RPBE (5 atoms): 155 s on 8 vCPUs (AMD EPYC).", "r²SCAN+rVV10 search for saddles and their ends in VASP, with the learned potential PET-MAD choosing the steps (133 atoms): 88,421 s on 32 vCPUs (AMD EPYC).", "search for the lowest product with the learned potential PET-MAD and D3(BJ) (133 atoms): 373 s on 16 vCPUs (AMD EPYC)."]}